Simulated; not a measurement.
{"formula": "Na3PSe3S", "space_group": "R3c", "property": "band gap", "method": {"name": "HSE06, without phonons or spin–orbit coupling, but for the values that name the coupling", "program": "dft", "known_error": "In our tests on 150 semiconductors to which it gave 1 to 4 eV, HSE06 missed the measured gap by 0.3 eV on average, and was up to about 1 eV too narrow in ionic ones."}, "structure": {"cell": {"a": 10.445, "c": 12.086}, "sites": [["Na", "18b", 0.0231, 0.4804, 0], ["P", "6a", 0, 0, 0.0174], ["Se", "18b", 0.102, 0.2319, 0.0784], ["S", "6a", 0, 0, 0.349]], "relaxed_in": "r²SCAN", "starting_structure": "a guess, made by putting other elements into another crystal's structure, and relaxing or resizing it with learned potentials"}, "values": {"band_gap_eV": 2.28, "gap_type": "direct", "valence_top_at": "Γ", "conduction_bottom_at": "Γ", "least_direct_gap_eV": 2.28, "band_gap_with_spin_orbit_eV": 2.25}, "ground_state": {"method": "r²SCAN", "program": "dft", "energy_above_hull_meV_per_atom": 0, "band_gap_eV": 1.71, "magnetic_order": "none"}, "notes_on_the_results": {"notes": ["The gap with spin–orbit coupling is HSE06's, less the 0.03 eV that the coupling takes from the gap in r²SCAN on this structure."]}, "run_times": {"this_property": ["HSE06 single point (16 atoms, 32 k-points): 23 s on 16 vCPUs (Intel Xeon).", "r²SCAN+SOC single point with band energies (16 atoms, 32 k-points, with a search for the band edges over many further k-points): 62 s on 16 vCPUs (Intel Xeon).", "Together these used 23 vCPU-minutes.", "Of these, the runs added for a study of the band edges with spin–orbit coupling (methods run: r²SCAN+SOC) used 17 vCPU-minutes.", "A calculation may also rest on runs that weren't added for it."]}}